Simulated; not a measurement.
{"property": "local vibrational modes of a defect", "host": "zinc-blende GaAs", "formula": "GaAs", "defect": "Cu on a site of Ga paired with S on a site of As", "symbol": "Cu_Ga–S_As", "charge": "-1", "space_group_of_the_host": "F-43m", "series": ["Local modes of S on a site of As paired with another defect, in zinc-blende GaAs", "Local modes of Cu_Ga–S_As in zinc-blende GaAs, by charge", "Local modes of Cu_Ga–S_As(-1) across hosts"], "method": "Every value is calculated by DFT, and not measured, in the plane-wave PAW program VASP 6.6.1, and is in the meta-GGA r²SCAN unless it's under another method's name. The cell has 64 sites, on the lattice of r²SCAN in our DFT code, with a shifted 2×2×2 k-mesh, a cutoff of 500 eV and the PAW files As_GW, Cu_GW, Ga_d_GW and S_GW. Its charge has a uniform background, and its forces no correction for that. Each run began with a rough one in PBEsol, from neutral atoms, whose mismatch in charge can set off a BRMIX warning there. The form and spin that it starts from were the lowest at this charge in HSE06, in a search of many sites, shapes and spins in our DFT code, on an earlier build, in which this charge is stable for some Fermi levels. That leaves out states whose carrier spreads into the host's bands. Such a search misses a lower form in about 4% of cases. r²SCAN relaxed that start, and moved the light atom (S#1) by ±0.02 Å along three axes. The other force constants began as the perfect supercell's in r²SCAN, with guessed springs for new bonds. Those that a local mode needs were then calculated, by further moves along it, until at least 95% of it lay along calculated moves. That analysis is by our own code. To compare methods, r²SCAN, the screened hybrid HSE06 and the GGAs PBEsol and RPBE were each set to relax the defect in a cell of 64 sites with one k-point, and to move one light atom there along its stiffest axis. All keep that one lattice. Each method's own would change its values. There is no dispersion term, spin–orbit coupling, temperature or zero-point expansion of the lattice.", "lab_check": "For modes of heavier atoms, r²SCAN passed a check against 45 measured lines in semiconductors, with none in an oxide. It found no mode for one. Its harmonic values of the rest were 2.0% off on average and 9% at worst, and its changes between defects in one host were 8% off, with the right sign in 269 of the 270 that were over 3%. HSE06 was about 2% off, and PBEsol and RPBE 3 to 4% too low. Over both H and heavier atoms, 45 isotope shifts were 4.6% off. Most of the measured lines were read in abstracts, reviews and tables, and no mode in a gap of the host's bands was among them.", "known_error": "No larger cell was tried in this host. In silicon, a cell of this size with this k-mesh mostly gave wavenumbers up to 3% lower than one of 216 sites, and another structure for H beside Pt or Ag. Harder PAW files at 950 eV changed 115 defects' modes by 0.5% on average and 7% at most. Moving every atom changed three defects' by at most 0.2%. A mode near a band's edge can count as local in one cell and not in another, and one can be missed if it's weakly localised, above all in a gap, or if it lies mostly on a displaced neighbour. Under 1,000 cm⁻¹ HSE06's values, which come from its forces, are now and then rough. ", "definitions": "A local mode here lies outside the perfect crystal's phonon bands (over 1% above their top, or in a gap and 2.5% clear of them), and has at least 30% of its kinetic energy on the light atoms and their neighbours. The defect's other atoms may have modes of their own, which are given apart, and only where they were calculated and lie over 2% above the bands. The point group is that of the atoms within about 3 Å of the defect, to 0.05 Å. Modes that it makes degenerate are given as one, at their mean, since the cell's shape and its k-points can split them, and can lower the point group too. Wavenumbers are harmonic unless they're called anharmonic, and are for each element's commonest isotope. Whether a mode shows in infrared absorption or Raman scattering isn't calculated. A light atom's force constants and own wavenumbers are with every other atom held, along its three principal axes, and aren't lines of a spectrum. Its quartiles are those of the wavenumbers among which its kinetic energy along that axis is shared once all atoms move. Inside the host's bands these are rough, since they rest mostly on the perfect crystal's force constants, and are no sharp lines. A small v is a vacancy.", "structure_in_r²SCAN": {"shape": "One Cu lies on a 4-fold site of Ga, with 1 S at 2.34 Å and 3 As at 2.37 Å. One S lies on a 4-fold site of As, with 1 Cu at 2.34 Å and 3 Ga at 2.42 Å. Those two atoms are 2.34 Å apart.", "point_group": "C3v", "atoms_Å": {"S#1": "0.000 0.000 0.000", "Cu#2": "-1.349 1.349 1.349", "Ga#3": "1.392 -1.392 1.415", "Ga#4": "-1.415 -1.392 -1.392", "Ga#5": "1.392 1.415 -1.392"}, "largest_force_left_eV/Å": 0.006}, "electrons_in_r²SCAN": {"net_spin_μB": 0, "least_gap_within_one_spin_at_the_k_point_eV": 1.26, "energies_of_other_net_spins_above_it_unrelaxed_with_64_sites_and_one_k_point_eV": {"2 μB": 1.35}}, "top_of_the_host's_phonon_bands_in_r²SCAN": "285 cm⁻¹, from the force constants of a perfect cell of 216 sites. Those lack the long-range field of the longest longitudinal optical waves, which may lie higher, or in a gap. Without that field a gap among the optical bands can also close, and a mode in it then isn't listed.", "local_modes": "In r²SCAN none was found about S#1, whose motion is shared among the host's own modes, or only weakly localised.", "light_atoms_in_r²SCAN": [{"atom": "S#1", "neighbours_Å": {"Cu#2": 2.337, "Ga#4": 2.424, "Ga#3": 2.424, "Ga#5": 2.424}, "principal_axes": [{"axis": "-0.37 0.45 -0.81", "force_constant_eV/Å²": 8.0, "own_wavenumber_cm⁻¹": 261, "quartiles_cm⁻¹": [260, 290, 290]}, {"axis": "0.73 0.68 0.05", "force_constant_eV/Å²": 7.99, "own_wavenumber_cm⁻¹": 261, "quartiles_cm⁻¹": [260, 290, 290]}, {"axis": "0.58 -0.58 -0.58", "force_constant_eV/Å²": 6.91, "own_wavenumber_cm⁻¹": 242, "quartiles_cm⁻¹": [230, 260, 270]}]}], "own_wavenumber_of_S#1_along_its_stiffest_axis": {"by_method_with_64_sites_and_one_k_point_cm⁻¹": {"r²SCAN": 260, "HSE06": 263, "PBEsol": 252, "RPBE": 261}, "methods'_range_as_%_of_their_mean": 4.3}, "bonds_by_method_with_64_sites_and_one_k_point_Å": {"S#1–Cu#2": {"r²SCAN": 2.348, "HSE06": 2.385, "PBEsol": 2.296, "RPBE": 2.309}}, "host_crystal": {"primitive_cell_Å": ["2.8340 -2.8341 0.0000", "-2.8340 0.0000 -2.8340", "2.8340 2.8341 0.0000"], "supercell_matrices": {"64 sites": [[2, 4, 2], [2, 0, 2], [2, 0, -2]]}}, "run_times": ["r²SCAN relaxation, force constants and local modes, in VASP, in the small cell, on a 2×2×2 k-mesh (64 atoms): 4,104 s on 32 vCPUs (Intel Xeon).", "r²SCAN relaxation and displacements, in VASP, in the small cell (64 atoms): 1,110 s on 16 vCPUs (AMD EPYC).", "HSE06 relaxation and displacements, in VASP, in the small cell (64 atoms): 1,395 s on 32 vCPUs (Intel Xeon).", "PBEsol relaxation and displacements, in VASP, in the small cell (64 atoms): 463 s on 16 vCPUs (AMD EPYC).", "RPBE relaxation and displacements, in VASP, in the small cell (64 atoms): 498 s on 16 vCPUs (AMD EPYC).", "r²SCAN single point at another spin, in VASP, in the small cell (64 atoms): 215 s on 32 vCPUs (AMD EPYC)."]}